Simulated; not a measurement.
{"material": "I4/mmm Ba₂ZrO₄(001) on R-3m CuGaO₂(01-12)", "family": "junctions of semiconductors and insulators", "design": {"substrate": "CuGaO2", "film": "Ba2ZrO4", "fit": 1}, "method": "One abrupt interface between two stoichiometric slabs in vacuum, at 0 K, with the film strained to the substrate. Indices are on the axes of each space group's standard setting. Each crystal was relaxed beforehand in r²SCAN+rVV10 in VASP. The learned potential PET-MAD ranked its faces and endings, and with D3 chose the arrangement, and but for magnetic metals and some other magnets set the film's thinning and inner displacements and each slab's far face, which DFT holds as they are. r²SCAN+rVV10 in our DFT code (PAW, 480 eV, dipole correction) relaxed up to 6 Å on each side of the interface, and the same atoms of each slab alone, for up to three pairs of endings. The values are those of the pair with the highest work of separation less the cost of its two cuts, which is the potential's less what the bare slabs gain in DFT. Band edges are those of the unstrained bulk crystals in HSE06, plus any spin–orbit shift from r²SCAN in VASP, lined up by the atoms' potentials in each slab's middle, and followed to the interface along any field there.", "check_against_measurements": {"summary": "The valence offsets were compared with published measurements on 103 pairs, whatever face was measured, and the conduction offsets on 40, many of them derived from measured gaps. They were 0.91 and 0.93 eV off (root mean square). Half of the valence offsets were within 0.38 eV, but 19 missed by over 1 eV, and the worst by 3.9 eV. Sorted afterwards, those with a face that is said to be made neutral by a partly filled plane, or with a warning of a field, did no better than predicting no change, and those with a gap of over 6 eV were about 1.2 eV off. The work and the dipole are unchecked. About a fifth of the library was added after this comparison: most of its magnets, ordered alloys and semimetals, every crystal of over 24 atoms, and those with Pr, Nd or a noble gas.", "properties": {"valence offset": {"bar": "missed, with a mean error in a change of 0.92 eV, against a bar of 0.35 and 1.76 for predicting no change", "least_change_taken_as_resolved": "0.95 eV"}, "conduction offset": {"bar": "missed, with a mean error in a change of 0.70 eV, against a bar of 0.35 and 1.42 for predicting no change", "least_change_taken_as_resolved": "0.95 eV"}}}, "known_limit": "Our DFT code often warns that a k-mesh, which is shifted off Γ, lacks the crystal's symmetry. For 107 bulk crystals with that warning, the HSE06 gaps were within 0.1 eV of VASP's. Its effect on the slabs is untested.", "warnings": ["Nothing tests how far the two crystals would react in time, or whether this interface could be grown. Other faces, endings or oxygen contents can give very different values."], "substrate": {"formula": "CuGaO2", "space_group": "R-3m", "lattice_lengths_A": [2.96, 2.96, 17.18], "face": "(01-12)", "cells_in_the_ending": 1, "outer_planes_before_relaxing": "O, CuGa at 0.5 Å, O at 1.1 Å, O at 2.5 Å", "on_the_relaxed_bare_face": "each element's outermost atom lies at a depth of 0.0 Å for O, 0.6 Å for Cu and 0.6 Å for Ga", "hse06_gap_eV": 2.44, "r2scan_rvv10_gap_without_spin_orbit_coupling_eV": 1.27, "spin_orbit_coupling_included": true, "bare_ionisation_energy_eV": 5.92, "bare_electron_affinity_eV": 3.48}, "film": {"formula": "Ba2ZrO4", "space_group": "I4/mmm", "lattice_lengths_A": [4.182, 4.182, 13.431], "face": "(001)", "cells_in_the_ending": 1, "outer_planes_before_relaxing": "BaO, ZrO₂ at 2.1 Å", "on_the_relaxed_bare_face": "each element's outermost atom lies at a depth of 0.0 Å for O, 0.1 Å for Ba and 2.1 Å for Zr", "note": "The lattice lengths are the unstrained crystal's, and the bare levels the strained film's.", "hse06_gap_eV": 4.61, "r2scan_rvv10_gap_without_spin_orbit_coupling_eV": 3.61, "spin_orbit_coupling_included": true, "bare_ionisation_energy_eV": 4.74, "bare_electron_affinity_eV": 0.13}, "fit": "2 cells of Ba₂ZrO₄(001) on 2 of CuGaO₂(01-12), with [110] along [2-1-10], in 35.4 Å² and 114 atoms; the film is strained by +1.1% and +0.1% in the plane and −0.1% along its normal", "values": {"valence_offset_eV": -1.33, "conduction_offset_eV": 0.84, "work_of_separation_J_per_m2": 1.02, "shortest_distance_across_A": 1.95, "interface_dipole_eV": -2.52, "alignment": "straddling (type I), with the lower conduction edge in CuGaO₂ and the higher valence edge in CuGaO₂"}, "standard_errors": {}, "definitions": {"valence_offset_eV": "The film's valence edge less the substrate's.", "conduction_offset_eV": "The film's conduction edge less the substrate's.", "work_of_separation_J_per_m2": "The energy to part the interface into two relaxed slabs, with the film still strained.", "shortest_distance_across_A": "The shortest distance between an atom of the substrate and one of the film.", "interface_dipole_eV": "How far joining raises the film's levels against the substrate's, from where a common vacuum level puts them."}, "search": ["the learned potential PET-MAD, with D3's dispersion, relaxed 32 placings, and has a work of separation of 1.07 J/m² for this one", "CuGaO₂ ends, before relaxing and in one cell of its face, in O, CuGa at 0.5 Å, O at 1.1 Å, O at 2.5 Å", "Ba₂ZrO₄ ends, before relaxing and in one cell of its face, in BaO, ZrO₂ at 2.1 Å"], "other_endings": [], "bonding": "shortest distance across 1.95 Å (O–Ga, the film's atom first); contacts within 1.17 times their covalent radii and 0.7 Å of both atoms' shortest: O–Ga 2.8 per nm² at 1.95 Å, Ba–O 11.3 per nm² at 2.90–3.03 Å, Ba–Ga 2.8 per nm² at 2.97 Å, Ba–Cu 5.7 per nm² at 3.14 Å", "structure": {"cell_A": [[5.92, 0.0, 0.0], [0.0, 5.976, 0.0], [0.0, 0.0, 53.76]], "symbols": "O Cu Ga O O Cu Ga O O Cu Ga O O Cu Ga O O Cu Ga O O Cu Ga O O Cu Ga O O Cu Ga O O Cu Ga O O Cu Ga O O Cu Ga O O Cu Ga O O Cu Ga O O Cu Ga O O Cu Ga O O Cu Ga O O Cu Ga O O Cu Ga O O Ba Zr O O Ba O O Ba Zr O O Ba O O Ba Zr O O Ba O O Ba Zr O O Ba O O Ba Zr O O Ba O O Ba Zr O O Ba O", "substrate_atoms": 72, "positions_from_the_learned_potential_A": [[5.92, 1.85, 6.82], [0.0, 0.08, 7.39], [1.48, 2.86, 7.41], [2.96, 4.23, 7.78], [1.48, 2.61, 9.33], [1.48, 0.84, 9.83], [5.92, 3.85, 9.76], [1.48, 5.04, 10.3], [0.0, 3.35, 11.7], [0.0, 1.58, 12.23], [1.48, 4.57, 12.23], [2.96, 5.78, 12.76], [1.48, 4.09, 14.15], [1.48, 2.31, 14.68], [0.0, 5.3, 14.68], [1.48, 0.54, 15.21], [0.0, 4.82, 16.61], [0.0, 3.04, 17.14], [1.48, 0.06, 17.14], [2.96, 1.27, 17.67], [1.48, 5.55, 19.07], [1.48, 3.78, 19.6], [0.0, 0.79, 19.6], [1.48, 2.0, 20.13], [0.0, 0.31, 21.52], [0.0, 4.51, 22.05], [1.48, 1.52, 22.05], [2.97, 2.73, 22.57], [1.48, 1.1, 24.0], [1.48, 5.3, 24.41], [5.87, 2.27, 24.52], [1.48, 3.51, 24.84], [0.05, 1.85, 26.51], [0.16, 0.01, 26.77], [1.48, 3.31, 26.68], [2.94, 4.25, 27.45], [2.96, 1.85, 6.82], [2.96, 0.08, 7.39], [4.44, 2.86, 7.41], [0.0, 4.23, 7.78], [4.44, 2.61, 9.33], [4.44, 0.84, 9.83], [2.96, 3.85, 9.76], [4.44, 5.04, 10.3], [2.96, 3.35, 11.7], [2.96, 1.58, 12.23], [4.44, 4.57, 12.23], [5.92, 5.78, 12.76], [4.44, 4.09, 14.15], [4.44, 2.31, 14.68], [2.96, 5.3, 14.68], [4.44, 0.54, 15.21], [2.96, 4.82, 16.61], [2.96, 3.04, 17.14], [4.44, 0.06, 17.14], [5.92, 1.27, 17.67], [4.44, 5.55, 19.07], [4.44, 3.78, 19.6], [2.96, 0.79, 19.6], [4.44, 2.0, 20.13], [2.96, 0.31, 21.52], [2.96, 4.51, 22.05], [4.44, 1.52, 22.05], [5.91, 2.73, 22.57], [4.44, 1.02, 23.99], [4.44, 5.22, 24.51], [3.01, 2.27, 24.52], [4.44, 3.46, 25.04], [2.91, 1.85, 26.51], [2.8, 0.01, 26.77], [4.44, 2.97, 27.31], [0.02, 4.25, 27.45], [4.44, 2.77, 46.94], [4.46, 5.76, 46.81], [4.45, 2.77, 44.88], [2.97, 1.27, 44.88], [0.0, 1.27, 44.87], [4.45, 5.76, 42.88], [4.44, 2.77, 42.73], [4.45, 5.76, 40.29], [4.45, 2.77, 40.15], [4.45, 5.76, 38.17], [0.01, 1.28, 38.17], [2.97, 1.27, 38.17], [4.45, 2.77, 36.19], [4.45, 5.76, 36.05], [4.44, 2.91, 33.55], [4.45, 5.72, 33.45], [4.44, 2.74, 31.5], [2.99, 1.28, 31.61], [5.91, 1.3, 31.61], [4.44, 5.73, 29.45], [4.44, 2.51, 29.19], [1.48, 5.75, 46.94], [1.5, 2.77, 46.81], [1.49, 5.76, 44.88], [0.01, 4.26, 44.88], [2.96, 4.26, 44.87], [1.49, 2.77, 42.88], [1.48, 5.76, 42.73], [1.49, 2.77, 40.29], [1.49, 5.76, 40.15], [1.49, 2.77, 38.17], [2.97, 4.26, 38.17], [0.01, 4.26, 38.17], [1.49, 5.76, 36.19], [1.49, 2.77, 36.05], [1.47, 5.63, 33.62], [1.49, 2.8, 33.46], [1.48, 5.75, 31.45], [5.9, 4.25, 31.35], [2.96, 4.23, 31.36], [1.49, 2.69, 29.59], [1.48, 0.11, 29.51]], "relaxed_positions_A": [[5.92, 1.85, 6.82], [0.0, 0.08, 7.39], [1.48, 2.86, 7.41], [2.96, 4.23, 7.78], [1.48, 2.61, 9.33], [1.48, 0.84, 9.83], [5.92, 3.85, 9.76], [1.48, 5.04, 10.3], [0.0, 3.35, 11.7], [0.0, 1.58, 12.23], [1.48, 4.57, 12.23], [2.96, 5.78, 12.76], [1.48, 4.09, 14.15], [1.48, 2.31, 14.68], [0.0, 5.3, 14.68], [1.48, 0.54, 15.21], [0.0, 4.82, 16.61], [0.0, 3.04, 17.14], [1.48, 0.06, 17.14], [2.96, 1.27, 17.67], [1.48, 5.55, 19.07], [1.48, 3.78, 19.6], [0.0, 0.79, 19.6], [1.48, 2.0, 20.13], [0.0, 0.31, 21.52], [0.0, 4.51, 22.05], [1.48, 1.52, 22.05], [2.97, 2.73, 22.57], [1.48, 1.1, 23.99], [1.48, 5.3, 24.39], [5.88, 2.28, 24.51], [1.48, 3.52, 24.84], [0.05, 1.86, 26.51], [0.13, 0.01, 26.76], [1.48, 3.31, 26.68], [2.94, 4.25, 27.45], [2.96, 1.85, 6.82], [2.96, 0.08, 7.39], [4.44, 2.86, 7.41], [0.0, 4.23, 7.78], [4.44, 2.61, 9.33], [4.44, 0.84, 9.83], [2.96, 3.85, 9.76], [4.44, 5.04, 10.3], [2.96, 3.35, 11.7], [2.96, 1.58, 12.23], [4.44, 4.57, 12.23], [5.92, 5.78, 12.76], [4.44, 4.09, 14.15], [4.44, 2.31, 14.68], [2.96, 5.3, 14.68], [4.44, 0.54, 15.21], [2.96, 4.82, 16.61], [2.96, 3.04, 17.14], [4.44, 0.06, 17.14], [5.92, 1.27, 17.67], [4.44, 5.55, 19.07], [4.44, 3.78, 19.6], [2.96, 0.79, 19.6], [4.44, 2.0, 20.13], [2.96, 0.31, 21.52], [2.96, 4.51, 22.05], [4.44, 1.52, 22.05], [5.91, 2.73, 22.57], [4.44, 1.03, 23.99], [4.44, 5.23, 24.52], [3.01, 2.28, 24.51], [4.44, 3.46, 25.04], [2.91, 1.86, 26.51], [2.83, 0.01, 26.76], [4.44, 2.98, 27.29], [0.03, 4.25, 27.45], [4.44, 2.76, 46.94], [4.45, 5.76, 46.82], [4.44, 2.76, 44.89], [2.96, 1.27, 44.88], [-0.0, 1.27, 44.88], [4.44, 5.75, 42.89], [4.44, 2.77, 42.74], [4.45, 5.75, 40.29], [4.45, 2.76, 40.15], [4.45, 5.75, 38.17], [0.0, 1.27, 38.17], [2.96, 1.27, 38.17], [4.44, 2.76, 36.2], [4.44, 5.75, 36.06], [4.44, 2.9, 33.56], [4.45, 5.71, 33.44], [4.44, 2.73, 31.5], [2.98, 1.28, 31.6], [5.91, 1.28, 31.6], [4.44, 5.71, 29.44], [4.44, 2.51, 29.19], [1.48, 5.75, 46.94], [1.49, 2.77, 46.82], [1.48, 5.75, 44.89], [0.0, 4.26, 44.88], [2.96, 4.26, 44.88], [1.48, 2.77, 42.89], [1.48, 5.75, 42.74], [1.49, 2.76, 40.29], [1.49, 5.75, 40.15], [1.49, 2.76, 38.17], [2.96, 4.26, 38.17], [0.0, 4.26, 38.17], [1.48, 5.75, 36.2], [1.48, 2.76, 36.06], [1.48, 5.64, 33.62], [1.48, 2.79, 33.46], [1.48, 5.74, 31.45], [5.91, 4.24, 31.36], [2.97, 4.23, 31.36], [1.48, 2.67, 29.58], [1.48, 0.1, 29.51]], "largest_force_eV_per_A": 0.056}, "run_times": ["structure search with the learned potential PET-MAD and D3 (114 atoms): 198 s on 16 vCPUs (Intel Xeon).", "r²SCAN+rVV10 potentials and edges of a bulk crystal in our DFT code, 2 runs (4 to 7 atoms): 4 to 8 s each on 16 vCPUs (AMD EPYC).", "HSE06 band edges of a bulk crystal in our DFT code, 2 runs (4 to 7 atoms): 9 to 13 s each on 16 vCPUs (AMD EPYC, Intel Xeon).", "r²SCAN+rVV10 relaxation of a slab in our DFT code, 3 runs (42 to 114 atoms): 65 to 561 s each on 16 vCPUs (AMD EPYC, Intel Xeon).", "r²SCAN+rVV10 single point of a slab in our DFT code, 3 runs (42 to 114 atoms): 15 to 165 s each on 16 vCPUs (AMD EPYC, Intel Xeon)."]}